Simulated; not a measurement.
{"formula": "BaLa2RuO7", "space_group": "P2_1/c", "property": "a calculation that gave no result", "of": {"calculation": "the phonons' Boltzmann equation", "settings": {"functional": "r2SCAN", "temperature": 300, "grain": 100}}, "method": {"name": "the phonons' Boltzmann equation, for the crystal as relaxed in r²SCAN", "program": "dft"}, "notes": ["The remaining notes are on the crystal's structure and ground state.", "r²SCAN can choose the wrong magnetic order, or give one to a crystal that really has none."], "caution": "The crystal's structure or ground state is in some doubt; see the notes after the results.", "structure": {"cell": {"a": 8.771, "b": 5.803, "c": 12.829, "beta": 104.35}, "sites": [["Ba", "4e", 0.0132, 0.0226, 0.3629], ["La", "4e", 0.3008, 0.5166, 0.4203], ["La", "4e", 0.4326, 0.0071, 0.634], ["Ru", "4e", 0.2195, 0.0276, 0.1618], ["O", "4e", 0.0035, 0.0211, 0.154], ["O", "4e", 0.1918, 0.2416, 0.0446], ["O", "4e", 0.2042, 0.7393, 0.5641], ["O", "4e", 0.2438, 0.202, 0.7554], ["O", "4e", 0.2625, 0.6648, 0.7865], ["O", "4e", 0.442, 0.0405, 0.1741], ["O", "4e", 0.491, 0.2347, 0.4924]], "relaxed_in": "r²SCAN", "starting_structure": "a guess, made by putting other elements into another crystal's structure, and relaxing or resizing it with learned potentials"}, "ground_state": {"method": "r²SCAN", "program": "dft", "energy_above_hull_meV_per_atom": 0, "magnetic_order": "antiferromagnetic"}, "notes_on_the_results": {"notes": ["The conductivity isn't settled, since the calculation of too many of the first displaced supercells failed.", "The remaining notes are on the crystal's structure and ground state.", "Without a U, the gap in r²SCAN of a compound with moments on an open d shell can be several times too narrow.", "The ground state leaves out spin–orbit coupling, which is strong on Ru, and can change or remove the moments, and with them the order and any gap."]}, "run_times": {"this_calculation": ["Drawing of randomly displaced supercells: 12 s on 4 vCPUs (Intel Xeon).", "r²SCAN single point, out of memory, 2 runs (440 atoms, 2×2×2 k-mesh, spin-polarised): 10 s each on 16 vCPUs (AMD EPYC).", "r²SCAN single point, 2 runs (264 atoms, 2×2×2 k-mesh, spin-polarised): 7.1 to 8.5 min each on 16 vCPUs (AMD EPYC).", "Together these used 4.2 vCPU-hours."]}}